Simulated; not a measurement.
{"material": "P4₁32 Ta₃Al₂C(100) on I-42m Zr₃GeO₈(001)", "family": "metals on semiconductors and insulators", "design": {"substrate": "Zr3GeO8", "film": "Ta3Al2C", "fit": 1}, "method": "One abrupt interface between two stoichiometric slabs in vacuum, at 0 K, with the film strained to the substrate. Indices are on the axes of each space group's standard setting. Each crystal was relaxed beforehand in r²SCAN+rVV10 in VASP. The learned potential PET-MAD ranked its faces and endings, and with D3 chose the arrangement, and but for magnetic metals and some other magnets set the film's thinning and inner displacements and each slab's far face, which DFT holds as they are. r²SCAN+rVV10 in our DFT code (PAW, 480 eV, dipole correction) relaxed up to 6 Å on each side of the interface, and the same atoms of each slab alone, for up to three pairs of endings. The values are those of the pair with the highest work of separation less the cost of its two cuts, which is the potential's less what the bare slabs gain in DFT. Band edges are those of the unstrained bulk crystals in HSE06, plus any spin–orbit shift from r²SCAN in VASP, lined up by the atoms' potentials in each slab's middle, and followed to the interface along any field there.", "check_against_measurements": {"summary": "The barriers were compared with published measurements on 249 pairs, whatever face was measured and with a pair's two barriers related by its measured gap, and were 0.45 eV off for electrons and 0.53 for holes (root mean square), with the largest misses on wide gaps. Their differences between two substrates under one metal beat predicting none, though for electrons only narrowly without the gaps of over 5 eV, but those between two metals on one substrate didn't: they were 0.44 eV off against 0.38, though 70% of those measured at 0.2 eV or more had the right sign. The works were compared with those of 62 pairs, mostly from liquid drops on ceramics or glass and then raised by 28% (the median by which the solid metals' calculated surface energies exceed their liquids' measured surface tensions), and were 0.76 J/m² too high on average, most of all on nitrides, SiC and diamond, and their differences were worse than predicting none (1.04 against 0.54 J/m²). The dipole is unchecked. Where two metals' barriers were calculated to differ by 0.65 eV or more, the measured difference was typically a third of that, so a ranking of metals is the calculation's, and may not hold in real contacts. The 25 electron barriers that were calculated at 0.6 eV or less, with 1.5 eV or more for holes, were 0.5 eV too low on average. About a fifth of the library was added after this comparison: most of its magnets, ordered alloys and semimetals, every crystal of over 24 atoms, and those with Pr, Nd or a noble gas. Eleven electron barriers with those metals, seven of them Cr's, were then 0.77 eV off, or 0.43 without Cr on BN, which was 2.2 eV too low. Three more were stopped unfinished.", "properties": {"electron barrier": {"bar": "missed, with an error in a change of substrate of 0.63 eV, against a bar of 0.40 and 1.31 for predicting no change", "least_change_taken_as_resolved": "0.65 eV"}, "hole barrier": {"bar": "missed, with an error in a change of substrate of 0.80 eV, against a bar of 0.40 and 1.71 for predicting no change", "least_change_taken_as_resolved": "0.8 eV"}}, "failed": {"a barrier's change between two metals on one substrate": "an error of 0.44 eV, against a bar of 0.40 and 0.38 for predicting no change", "work of separation": "an error in a change of 1.04 J/m², against a bar of 0.45 and 0.54 for predicting no change"}}, "known_limit": "Against measurements of liquid metals on crystals with a gap, this method's works of separation did worse than predicting no change. They are those of ideal, clean faces, and can be many times the measured ones, above all on diamond, SiC and nitrides. Our DFT code often warns that a k-mesh, which is shifted off Γ, lacks the crystal's symmetry. For 107 bulk crystals with that warning, the HSE06 gaps were within 0.1 eV of VASP's. Its effect on the slabs is untested.", "warnings": ["Nothing tests how far the two crystals would react in time, or whether this interface could be grown. Other faces, endings or oxygen contents can give very different values."], "caution": "Some of these results are doubtful; see the notes after them.", "substrate": {"formula": "Zr3GeO8", "space_group": "I-42m", "lattice_lengths_A": [5.009, 5.009, 10.454], "face": "(001)", "cells_in_the_ending": 1, "outer_planes_before_relaxing": "O₂, ZrGe at 0.9 Å, O₂ at 1.9 Å, O₂ at 2.6 Å", "on_the_relaxed_bare_face": "each element's outermost atom lies at a depth of 0.0 Å for O, 0.7 Å for Ge and 0.9 Å for Zr", "hse06_gap_eV": 5.72, "r2scan_rvv10_gap_without_spin_orbit_coupling_eV": 4.58, "spin_orbit_coupling_included": true, "bare_ionisation_energy_eV": 8.66, "bare_electron_affinity_eV": 2.94}, "film": {"formula": "Ta3Al2C", "space_group": "P4_132", "lattice_lengths_A": [7.043, 7.043, 7.043], "face": "(100)", "cells_in_the_ending": 1, "outer_planes_before_relaxing": "TaC, TaAl at 0.5 Å, TaAl at 1.3 Å, TaC at 1.8 Å", "on_the_relaxed_bare_face": "each element's outermost atom lies at a depth of 0.0 Å for Ta, 0.1 Å for C and 0.1 Å for Al", "note": "The lattice lengths are the unstrained crystal's, and the bare levels the strained film's.", "bare_work_function_eV": 4.27}, "fit": "1 cell of Ta₃Al₂C(100) on 2 of Zr₃GeO₈(001), with [001] along [110], in 50.2 Å² and 138 atoms; the film is strained by +0.6% and +0.6% in the plane and −0.3% along its normal", "values": {"electron_barrier_eV": 1.21, "hole_barrier_eV": 4.51, "work_of_separation_J_per_m2": 2.36, "shortest_distance_across_A": 1.76, "interface_dipole_eV": 0.12}, "standard_errors": {"work_of_separation_J_per_m2": 0.12, "electron_barrier_eV": 0.12, "hole_barrier_eV": 0.12, "interface_dipole_eV": 0.16, "shortest_distance_across_A": 0.03}, "definitions": {"electron_barrier_eV": "The substrate's conduction edge less the Fermi level.", "hole_barrier_eV": "The Fermi level less the substrate's valence edge.", "work_of_separation_J_per_m2": "The energy to part the interface into two relaxed slabs, with the film still strained.", "shortest_distance_across_A": "The shortest distance between an atom of the substrate and one of the film.", "interface_dipole_eV": "How far joining raises the film's levels against the substrate's, from where a common vacuum level puts them.", "standard_errors": "Rough allowances for tied endings, a field in a slab, charge in r²SCAN's bands or a semimetal's gap on the k-mesh. They aren't statistical, and leave out the method's own error."}, "search": ["the learned potential PET-MAD, with D3's dispersion, relaxed 96 placings of 6 pairs of endings, and has a work of separation of 2.45 J/m² for this one", "Zr₃GeO₈ ends, before relaxing and in one cell of its face, in O₂, ZrGe at 0.9 Å, O₂ at 1.9 Å, O₂ at 2.6 Å", "Ta₃Al₂C ends, before relaxing and in one cell of its face, in TaC, TaAl at 0.5 Å, TaAl at 1.3 Å, TaC at 1.8 Å", "Ta₃Al₂C is chiral, and the search may have laid it in either hand"], "other_endings": ["in the same DFT with Zr₃GeO₈ ending in O₂, Zr₂ at 1.0 Å, O₂ at 1.9 Å, O₂ at 2.6 Å, which ranks 0.22 J/m² behind: electron barrier 1.44 eV, hole barrier 4.27 eV, dipole −0.21 eV and work of separation 2.13 J/m², with a bare ionisation energy of 8.75 eV for Zr₃GeO₈ and Al–O nearest across (its joined cell's furthest atom, of Al, moved 0.56 Å)", "in the same DFT with Zr₃GeO₈ ending in O₂, Zr₂ at 1.0 Å, O₂ at 1.9 Å, O₂ at 2.6 Å and Ta₃Al₂C ending in TaAl, TaC at 0.6 Å, TaAl at 1.0 Å, TaAl at 1.8 Å, which ranks 0.22 J/m² behind: electron barrier 1.27 eV, hole barrier 4.45 eV, dipole −0.21 eV and work of separation 2.17 J/m², with a bare ionisation energy of 8.75 eV for Zr₃GeO₈, a bare work function of 4.10 eV for Ta₃Al₂C and Al–O nearest across (its joined cell's furthest atom, of O, moved 0.92 Å)", "another pair of endings ties with the first, in this ranking or in the potential's alone, so its values could have come first"], "bonding": "shortest distance across 1.76 Å (Al–O, the film's atom first); contacts within 1.17 times their covalent radii and 0.7 Å of both atoms' shortest: Al–O 2.0 per nm² at 1.76 Å, Ta–O 8.0 per nm² at 2.07–2.19 Å, C–Zr 2.0 per nm² at 2.33 Å", "structure": {"cell_A": [[5.009, 5.009, 0.0], [-5.009, 5.009, 0.0], [0.0, 0.0, 48.0]], "symbols": "O O Zr Zr O O O O Zr Ge O O O O Zr Zr O O O O Zr Ge O O O O Zr Zr O O O O Zr Ge O O O O Zr Zr O O O O Zr Ge O O O O Zr Zr O O O O Zr Ge O O O O Zr Zr O O O O Zr Ge O O O O Zr Zr O O O O Zr Ge O O O O Zr Zr O O O O Zr Ge O O Al Ta Ta Al Ta C Al Ta Ta Al Ta C Al Ta Ta Al Ta C Al Ta Ta Al Ta C Al Ta Ta Al Ta C Al Ta Ta Al Ta C Al Ta Ta Al Ta C", "substrate_atoms": 96, "positions_from_the_learned_potential_A": [[1.16, 1.18, 7.3], [3.84, 3.85, 7.3], [-0.0, 2.51, 8.26], [-2.51, 5.02, 8.26], [-1.5, 6.52, 9.15], [1.5, 3.51, 9.15], [1.07, 1.08, 9.97], [-1.07, 8.94, 9.97], [2.5, 2.51, 10.86], [-0.0, 0.0, 10.88], [1.08, 3.93, 11.8], [-1.08, 6.09, 11.8], [3.49, 3.49, 12.54], [1.52, 1.52, 12.54], [-2.5, 5.01, 13.49], [0.0, 2.5, 13.49], [0.99, 4.02, 14.44], [-0.99, 5.99, 14.44], [3.57, 3.57, 15.17], [1.44, 1.44, 15.17], [0.0, 0.0, 16.1], [2.5, 2.5, 16.1], [-1.44, 6.44, 17.04], [1.44, 3.57, 17.04], [0.99, 0.99, 17.77], [4.02, 4.02, 17.77], [0.0, 2.5, 18.72], [-2.5, 5.01, 18.72], [-1.52, 6.53, 19.67], [1.52, 3.49, 19.67], [1.07, 1.07, 20.4], [3.94, 3.94, 20.4], [2.5, 2.5, 21.33], [0.0, 0.0, 21.33], [1.06, 3.94, 22.3], [-1.08, 6.08, 22.27], [-1.5, 8.47, 23.08], [-3.48, 6.52, 23.04], [-2.51, 5.03, 23.96], [-0.03, 2.47, 23.86], [1.25, 3.73, 24.87], [-0.85, 5.82, 24.8], [-1.13, 8.35, 26.02], [-3.16, 6.15, 26.08], [-4.8, 5.0, 26.61], [-2.02, 7.25, 27.21], [-0.53, 6.08, 27.62], [1.01, 3.85, 27.89], [1.16, 6.19, 7.3], [-1.17, 3.85, 7.3], [-0.0, 7.52, 8.26], [2.5, 5.02, 8.26], [-1.5, 1.51, 9.15], [-3.51, 3.51, 9.15], [1.07, 6.09, 9.97], [-1.07, 3.93, 9.97], [-2.51, 2.51, 10.86], [-0.0, 5.01, 10.88], [-3.93, 3.93, 11.8], [3.93, 6.09, 11.8], [-1.52, 3.49, 12.54], [1.52, 6.53, 12.54], [2.5, 5.01, 13.49], [0.0, 7.51, 13.49], [0.99, 9.03, 14.44], [4.02, 5.99, 14.44], [-1.44, 3.57, 15.17], [1.44, 6.44, 15.17], [0.0, 5.01, 16.1], [-2.5, 2.5, 16.1], [3.57, 6.44, 17.04], [1.44, 8.58, 17.04], [0.99, 5.99, 17.77], [-0.99, 4.02, 17.77], [0.0, 7.51, 18.72], [2.5, 5.01, 18.72], [-1.52, 1.52, 19.67], [-3.49, 3.49, 19.67], [1.07, 6.08, 20.4], [-1.07, 3.94, 20.4], [-2.5, 2.5, 21.33], [0.0, 5.01, 21.33], [-3.96, 3.96, 22.32], [3.94, 6.07, 22.31], [-1.54, 3.48, 23.03], [1.53, 6.53, 23.01], [2.56, 5.04, 23.91], [0.01, 7.5, 24.0], [-3.85, 3.89, 24.98], [-0.79, 0.86, 24.9], [-1.31, 3.35, 25.77], [1.57, 6.24, 25.58], [0.17, 4.73, 26.28], [2.49, 7.36, 26.58], [3.45, 6.14, 27.48], [1.37, 8.35, 27.52], [2.67, 6.08, 40.7], [0.12, 7.0, 40.42], [-2.09, 4.07, 39.9], [-2.71, 7.02, 39.91], [0.82, 4.51, 39.25], [0.88, 8.73, 39.48], [-0.36, 1.9, 39.13], [3.84, 4.14, 38.85], [1.74, 7.07, 38.15], [-1.09, 6.18, 38.06], [-3.66, 4.94, 37.66], [2.15, 4.96, 37.65], [-1.07, 3.67, 37.28], [1.75, 2.85, 37.09], [3.8, 5.8, 36.46], [-0.37, 8.0, 36.29], [0.89, 5.4, 35.88], [0.89, 1.21, 35.9], [-2.87, 3.0, 35.5], [-2.02, 5.81, 35.34], [0.03, 2.85, 34.7], [2.84, 3.7, 34.52], [-4.58, 4.96, 34.15], [-0.37, 4.96, 34.11], [2.82, 6.18, 33.76], [0.02, 7.07, 33.59], [-2.03, 4.07, 33.0], [-2.88, 6.96, 32.78], [0.87, 4.5, 32.35], [0.84, 8.67, 32.4], [-0.39, 1.92, 32.03], [3.75, 4.13, 31.77], [1.75, 7.02, 31.21], [-1.13, 6.32, 31.06], [-3.67, 5.08, 30.87], [2.16, 4.86, 30.49], [-1.22, 3.66, 30.31], [1.75, 2.8, 29.65], [3.91, 5.84, 29.44], [0.5, 8.23, 29.15], [0.53, 5.32, 29.24], [-4.11, 5.9, 28.99]], "relaxed_positions_A": [[1.16, 1.18, 7.3], [3.84, 3.85, 7.3], [-0.0, 2.51, 8.26], [-2.51, 5.02, 8.26], [-1.5, 6.52, 9.15], [1.5, 3.51, 9.15], [1.07, 1.08, 9.97], [-1.07, 8.94, 9.97], [2.5, 2.51, 10.86], [-0.0, 0.0, 10.88], [1.08, 3.93, 11.8], [-1.08, 6.09, 11.8], [3.49, 3.49, 12.54], [1.52, 1.52, 12.54], [-2.5, 5.01, 13.49], [0.0, 2.5, 13.49], [0.99, 4.02, 14.44], [-0.99, 5.99, 14.44], [3.57, 3.57, 15.17], [1.44, 1.44, 15.17], [0.0, 0.0, 16.1], [2.5, 2.5, 16.1], [-1.44, 6.44, 17.04], [1.44, 3.57, 17.04], [0.99, 0.99, 17.77], [4.02, 4.02, 17.77], [0.0, 2.5, 18.72], [-2.5, 5.01, 18.72], [-1.52, 6.53, 19.67], [1.52, 3.49, 19.67], [1.07, 1.07, 20.4], [3.94, 3.94, 20.4], [2.5, 2.5, 21.33], [0.0, 0.0, 21.33], [1.08, 3.94, 22.26], [-1.08, 6.08, 22.23], [-1.49, 8.47, 23.04], [-3.47, 6.52, 23.02], [-2.47, 5.05, 23.97], [-0.0, 2.49, 23.88], [1.29, 3.74, 24.86], [-0.78, 5.8, 24.78], [-1.03, 8.32, 25.96], [-3.14, 6.12, 25.96], [-4.73, 4.94, 26.62], [-2.05, 7.26, 27.18], [-0.52, 6.13, 27.6], [0.82, 3.86, 28.04], [1.16, 6.19, 7.3], [-1.17, 3.85, 7.3], [-0.0, 7.52, 8.26], [2.5, 5.02, 8.26], [-1.5, 1.51, 9.15], [-3.51, 3.51, 9.15], [1.07, 6.09, 9.97], [-1.07, 3.93, 9.97], [-2.51, 2.51, 10.86], [-0.0, 5.01, 10.88], [-3.93, 3.93, 11.8], [3.93, 6.09, 11.8], [-1.52, 3.49, 12.54], [1.52, 6.53, 12.54], [2.5, 5.01, 13.49], [0.0, 7.51, 13.49], [0.99, 9.03, 14.44], [4.02, 5.99, 14.44], [-1.44, 3.57, 15.17], [1.44, 6.44, 15.17], [0.0, 5.01, 16.1], [-2.5, 2.5, 16.1], [3.57, 6.44, 17.04], [1.44, 8.58, 17.04], [0.99, 5.99, 17.77], [-0.99, 4.02, 17.77], [0.0, 7.51, 18.72], [2.5, 5.01, 18.72], [-1.52, 1.52, 19.67], [-3.49, 3.49, 19.67], [1.07, 6.08, 20.4], [-1.07, 3.94, 20.4], [-2.5, 2.5, 21.33], [0.0, 5.01, 21.33], [-3.94, 3.95, 22.27], [3.94, 6.08, 22.26], [-1.51, 3.48, 23.0], [1.54, 6.52, 22.99], [2.57, 5.04, 23.9], [0.02, 7.52, 24.02], [-3.78, 3.86, 24.9], [-0.79, 0.86, 24.86], [-1.18, 3.34, 25.66], [1.63, 6.2, 25.57], [0.23, 4.73, 26.34], [2.7, 7.27, 26.46], [3.6, 6.16, 27.47], [1.67, 8.35, 27.36], [2.48, 6.16, 40.84], [-0.07, 7.07, 40.56], [-2.28, 4.14, 40.04], [-2.9, 7.1, 40.05], [0.63, 4.59, 39.39], [0.69, 8.81, 39.62], [-0.55, 1.98, 39.28], [3.65, 4.22, 38.99], [1.55, 7.15, 38.29], [-1.28, 6.26, 38.2], [-3.85, 5.02, 37.8], [1.96, 5.04, 37.79], [-1.26, 3.75, 37.42], [1.56, 2.93, 37.23], [3.61, 5.87, 36.6], [-0.56, 8.08, 36.43], [0.7, 5.47, 36.02], [0.7, 1.28, 36.04], [-3.06, 3.08, 35.64], [-2.21, 5.89, 35.48], [-0.16, 2.93, 34.85], [2.65, 3.78, 34.67], [-4.76, 5.03, 34.28], [-0.56, 5.04, 34.27], [2.65, 6.27, 33.9], [-0.15, 7.15, 33.72], [-2.23, 4.16, 33.14], [-3.09, 7.02, 32.92], [0.67, 4.57, 32.46], [0.64, 8.76, 32.52], [-0.57, 2.0, 32.14], [3.54, 4.2, 31.93], [1.58, 7.09, 31.33], [-1.34, 6.38, 31.14], [-3.93, 5.11, 30.96], [2.05, 4.91, 30.56], [-1.36, 3.77, 30.48], [1.25, 2.89, 29.95], [3.71, 6.03, 29.59], [1.24, 8.34, 29.07], [0.44, 5.48, 29.32], [-4.45, 5.25, 28.91]], "largest_force_eV_per_A": 0.068}, "notes_on_the_results": {"warnings": ["The joined cell has rearranged, moving an atom of Al in Ta₃Al₂C by 1.8 Å, and another search could end elsewhere.", "The crystals have begun to react or mix, and the values include that. These atoms have lost at least half of their shortest bonds to their own crystal, and are bonded to the other: 1 O of Zr₃GeO₈ (from Ge to Ta) and 1 Ta of Ta₃Al₂C (from C to O)."]}, "run_times": ["structure search with the learned potential PET-MAD and D3 (138 atoms): 632 s on 16 vCPUs (AMD EPYC).", "r²SCAN+rVV10 potentials and edges of a bulk crystal in our DFT code (12 atoms): 9 s on 16 vCPUs (Intel Xeon).", "HSE06 band edges of a bulk crystal in our DFT code (12 atoms): 13 s on 16 vCPUs (AMD EPYC).", "r²SCAN+rVV10 relaxation of a slab in our DFT code, 7 runs (42 to 138 atoms): 37 to 477 s each on 16 vCPUs (AMD EPYC).", "r²SCAN+rVV10 single point of a slab in our DFT code, 3 runs (138 atoms): 145 to 342 s each on 60 vCPUs (AMD EPYC, Intel Xeon).", "r²SCAN+rVV10 single point of a slab in our DFT code, 4 runs (42 to 96 atoms): 33 to 204 s each on 16 vCPUs (AMD EPYC, Intel Xeon)."]}